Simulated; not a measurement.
{"property": "nucleation of a metal on a surface: a small cluster, flat against heaped", "metal": "Al", "atoms": 4, "substrate": "monolayer WSe₂", "series": ["Al clusters on monolayer WSe₂, by the number of atoms", "Clusters of 4 atoms on monolayer WSe₂, by the metal", "Clusters of 4 Al atoms, by the substrate"], "slab": "It's one free-standing layer. Its cell has 48 atoms.", "method": "Plane-wave PAW DFT, with a dipole correction, a 2×2 k-mesh and 0.03 eV of Gaussian smearing, from which the energies are extrapolated to none. r²SCAN+rVV10 (cutoff 450 eV) chose the structures. PBEsol (420 eV) and rev-vdW-DF2 (420 eV) relaxed those again wherever they give a value, with no wider search. Each of these has its own lattice constant. HSE06+D3(BJ) (420 eV) gives single points on r²SCAN+rVV10's structures. In the DFT code each final energy had a search for lower electronic states with collinear spins, which doesn't try every magnetic order. There is no spin–orbit, zero-point or thermal term, and no vibrations were calculated. The free atom is in each method's lowest state, which needn't be the real atom's.", "search": "The learned potentials PET-MAD-S v1.6.0 and PET-OMat-S v1.0.0 (with D3) and a third one relaxed 450 random, grown and altered starts, and any that split or came within 4.3 Å of its periodic image was dropped. r²SCAN+rVV10 at 450 eV on a 1×1 k-mesh shifted off Γ began to relax 17 of their low structures, and went on with 8, of which 2 had the full settings. A potential also chose some of the relaxations' steps, but every structure here ends on DFT's own forces (at most 0.06 eV/Å, or 0.08 in the other relaxed methods).", "definitions": "A cluster is heaped if an atom sits on top of others, or stands over 1.2 Å above one and clearly further from the slab, so an upright one counts. Any other is called flat, and can be tilted, puckered or even three-dimensional. Either may be a saddle. One under which a bond of the slab has parted counts apart, as reacted. Reactions, alloying and defects weren't searched for. But for their difference, the energies are of the lower of flat and heaped, and a positive binding is a gain.", "known_errors": "This method missed our own marks against measurements. In r²SCAN+rVV10, dimers' binding on metals had a median error of 47% (0.09 eV; always guessing the measured median gives 34%), too strong in 6 of 14, with the right sign in 10 of 11 changes over 0.1 eV. Lone atoms' binding, nearly all on metals, had a median error of 26% (0.53 eV; always guessing the measured median gives 15%), too strong in 21 of 26, with the right sign in 48 of 62 changes over 0.1 eV. Whether the flat cluster of six is the lower gave the observed wetting in 50 of 59 pairs, and wrongly said 'wets' in 9 and 'does not wet' in 0, while guessing that metals alone are wetted gets 50. No nitride, silica or passivated face was among these. A search of twice the effort from another seed, on 25 random pairs of this sort, ended over 0.1 eV lower for 8 of 129 structures and as much higher for 1 (by at most 1.2 eV, or 11% of that one's binding against free atoms). It found 6 forms that the first hadn't, and missed 3. With a denser mesh (and a metal one layer thicker) or a wider sheet, the binding per atom of 12 clusters of four against free atoms moved by at most 0.09 eV (2%). Heaped less flat moved by at most 0.11 eV (10% of its mean size), but for one case whose new search missed the lowest heap, by 2.0 eV.", "doubts": ["Some of these results are doubtful; see the notes after them."], "energies_eV": {"heaped less flat, for the whole cluster (positive if flat is lower)": {"r²SCAN+rVV10": 0.63, "PBEsol": 0.64, "rev-vdW-DF2": 0.68, "HSE06+D3(BJ)": 0.76}, "binding per atom, against lone adatoms": {"r²SCAN+rVV10": 1.02, "PBEsol": 0.92, "rev-vdW-DF2": 0.85, "HSE06+D3(BJ)": 0.93}, "binding of the last atom, against a lone adatom": {"r²SCAN+rVV10": 1.89, "PBEsol": 1.91, "rev-vdW-DF2": 1.76}, "energy per atom over the bulk metal": {"r²SCAN+rVV10": 1.72, "PBEsol": 1.64, "rev-vdW-DF2": 1.42}, "binding per atom, against free atoms": {"r²SCAN+rVV10": 2.02, "PBEsol": 2.17, "rev-vdW-DF2": 1.93, "HSE06+D3(BJ)": 2.11}, "binding against two clusters, of 2 and 2 atoms": {"r²SCAN+rVV10": 2.42, "PBEsol": 2.54, "rev-vdW-DF2": 2.24, "HSE06+D3(BJ)": 2.11}}, "agreement_on_the_sign": {"heaped less flat, for the whole cluster (positive if flat is lower)": "all 4 methods agree", "binding per atom, against lone adatoms": "all 4 methods agree"}, "structures_in_r²SCAN+rVV10": {"surface_cell_ang": [[13.2, 0.0], [6.6, 11.43]], "flat": {"shape": "planar", "raised_atoms": 0, "distances_between_neighbours_ang": [2.61, 2.61, 2.68, 2.68], "each_atom's_nearest_in_the_slab_ang": ["Se 2.64", "Se 2.92, Se 3.33, Se 3.33", "Se 2.64", "Se 2.64"], "heights_over_the_clean_slab's_highest_atom_but_H_ang": [2.56, 2.53, 2.56, 2.61], "largest_move_of_a_slab_atom_but_H_ang": 0.07, "bader_charge_e": 0.89, "atoms'_Hirshfeld_moments_muB": [0.0, 0.0, 0.0, 0.0], "moment_of_the_cell_muB": 0.0, "highest_filled_and_lowest_empty_level_on_the_mesh_from_the_vacuum_eV": [-4.64, -3.91], "binding_within_the_cluster_lifted_off_and_frozen_eV": 6.33, "binding_of_that_frozen_cluster_to_the_slab_eV": 1.74, "distance_to_its_periodic_image_ang": 9.7, "atoms_from_its_middle_ang": ["Al -0.90 1.51 -0.01", "Al -1.68 -0.97 -0.04", "Al 0.86 -1.54 -0.01", "Al 1.73 1.00 0.05"], "nearest_slab_atoms_ang": ["Se -1.30 1.13 -2.59", "Se 0.33 -1.69 -2.59", "Se 1.94 1.12 -2.58", "Se -2.95 -1.70 -2.56"]}, "heaped": {"shape": "three-dimensional", "raised_atoms": 1, "distances_between_neighbours_ang": [2.46, 2.71, 2.72, 2.73, 2.74], "each_atom's_nearest_in_the_slab_ang": ["Se 2.58", "Se 2.64", "Se 2.63", "Se 4.67"], "heights_over_the_clean_slab's_highest_atom_but_H_ang": [2.26, 2.6, 2.59, 4.34], "largest_move_of_a_slab_atom_but_H_ang": 0.05, "bader_charge_e": 0.91, "atoms'_Hirshfeld_moments_muB": [0.0, 0.0, 0.0, 0.0], "moment_of_the_cell_muB": 0.0, "highest_filled_and_lowest_empty_level_on_the_mesh_from_the_vacuum_eV": [-4.38, -3.97], "binding_within_the_cluster_lifted_off_and_frozen_eV": 6.2, "binding_of_that_frozen_cluster_to_the_slab_eV": 1.24, "distance_to_its_periodic_image_ang": 9.2, "atoms_from_its_middle_ang": ["Al 0.01 -1.24 -0.69", "Al 2.01 0.60 -0.35", "Al -2.02 0.56 -0.36", "Al 0.00 0.08 1.39"], "nearest_slab_atoms_ang": ["Se 0.01 -2.40 -2.98", "Se -1.65 0.46 -2.96", "Se 1.67 0.46 -2.96"]}}, "states_in_HSE06+D3(BJ)": {"flat": {"moment_of_the_cell_muB": 0.0, "highest_filled_and_lowest_empty_level_on_the_mesh_from_the_vacuum_eV": [-4.66, -3.71]}, "heaped": {"moment_of_the_cell_muB": 0.0, "highest_filled_and_lowest_empty_level_on_the_mesh_from_the_vacuum_eV": [-4.42, -3.78]}, "clean slab": {"band_edges_from_the_vacuum_on_a_3x3_mesh_through_Gamma_eV": [-5.48, -3.44]}, "D3's_part_of_heaped_less_flat_which_can_jump_with_coordination_eV": 0.16}, "lone_adatom": {"binding_against_the_free_atom_eV": {"r²SCAN+rVV10": 1.0, "PBEsol": 1.24, "rev-vdW-DF2": 1.07, "HSE06+D3(BJ)": 1.18}, "in_r²SCAN+rVV10": {"each_atom's_nearest_in_the_slab_ang": ["Se 2.66, Se 2.68, Se 3.05"], "heights_over_the_clean_slab's_highest_atom_but_H_ang": [2.01], "largest_move_of_a_slab_atom_but_H_ang": 0.05, "bader_charge_e": 0.71, "atoms'_Hirshfeld_moments_muB": [0.2], "moment_of_the_cell_muB": 1.0, "highest_filled_and_lowest_empty_level_on_the_mesh_from_the_vacuum_eV": [-3.65, -3.43]}}, "free_atom's_unpaired_electrons": {"r²SCAN+rVV10": 1.0, "PBEsol": 1.0, "rev-vdW-DF2": 1.0, "HSE06+D3(BJ)": 1.0}, "bulk_metal_cohesive_energy_eV": {"r²SCAN+rVV10": 3.74, "PBEsol": 3.81, "rev-vdW-DF2": 3.35}, "clean_slab_in_r²SCAN+rVV10": {"band_edges_from_the_vacuum_on_a_3x3_mesh_through_Gamma_eV": [-5.35, -3.64]}, "other_runs": "Those of the lone adatom, the clean slab and the other references are in this pair's record of two atoms, and each smaller cluster's in its own.", "notes_on_the_results": {"doubts": ["The program questioned the state or energy of the lone adatom in r²SCAN+rVV10 (unconfirmed_state) and the lone adatom in HSE06+D3(BJ) (dispersion_reference_change, unconfirmed_state)."]}, "run_times": ["relaxations with a learned potential, and not DFT, 5 runs (52 atoms): 1 to 11 s each on one shared H100.", "search for a cluster's structures on the learned potential PET-MAD-S v1.6.0 (52 atoms): 341 s on 8 vCPUs (AMD EPYC).", "search for a cluster's structures on the learned potential PET-OMat-S v1.0.0 (52 atoms): 185 s on 8 vCPUs (AMD EPYC).", "r²SCAN+rVV10 points of a first look at a cluster, in the DFT code, 7 runs (52 atoms): 126 to 263 s each on 8 vCPUs (AMD EPYC, Intel Xeon).", "r²SCAN+rVV10 points of a first look at a cluster (first steps chosen on PET-MAD-S v1.6.0, corrected to them), in the DFT code, 5 runs (52 atoms): 101 to 231 s each on 8 vCPUs (AMD EPYC, Intel Xeon).", "r²SCAN+rVV10 points of a first look at a cluster (first steps chosen on PET-OMat-S v1.0.0, corrected to them), in the DFT code, 5 runs (52 atoms): 107 to 391 s each on 8 vCPUs (AMD EPYC, Intel Xeon).", "r²SCAN+rVV10 points that relax a cluster (first steps chosen on PET-MAD-S v1.6.0, corrected to them), in the DFT code, 3 runs (52 atoms): 175 to 882 s each on 8 vCPUs (AMD EPYC, Intel Xeon).", "r²SCAN+rVV10 points that relax a cluster (first steps chosen on PET-OMat-S v1.0.0, corrected to them), in the DFT code, 2 runs (52 atoms): 44 to 364 s each on 8 vCPUs (AMD EPYC, Intel Xeon).", "r²SCAN+rVV10 points that relax a cluster, in the DFT code, 3 runs (52 atoms): 24 to 760 s each on 8 vCPUs (AMD EPYC).", "r²SCAN+rVV10 points that relax a cluster, with the search for lower states (first steps chosen on PET-OMat-S v1.0.0, corrected to them), in the DFT code (52 atoms): 278 s on 16 vCPUs (AMD EPYC).", "r²SCAN+rVV10 points that relax a cluster, with the search for lower states, in the DFT code (52 atoms): 330 s on 16 vCPUs (AMD EPYC).", "PBEsol points that relax a cluster, with the search for lower states (first steps chosen on PET-OMat-S v1.0.0, corrected to them), in the DFT code (52 atoms): 379 s on 16 vCPUs (Intel Xeon).", "rev-vdW-DF2 points that relax a cluster, with the search for lower states (first steps chosen on PET-OMat-S v1.0.0, corrected to them), in the DFT code (52 atoms): 473 s on 16 vCPUs (Intel Xeon).", "HSE06+D3(BJ) single point of a cluster on its slab, with the search for lower states, in the DFT code, 2 runs (52 atoms): 4,061 to 4,427 s each on 32 vCPUs (Intel Xeon).", "r²SCAN+rVV10 single points of a cluster lifted off its slab, with the search for lower states, in the DFT code, 2 runs (4 atoms): 246 to 270 s each on 8 vCPUs (AMD EPYC, Intel Xeon).", "PBEsol points that relax a cluster, with the search for lower states, in the DFT code (52 atoms): 231 s on 16 vCPUs (Intel Xeon).", "rev-vdW-DF2 points that relax a cluster, with the search for lower states, in the DFT code (52 atoms): 145 s on 16 vCPUs (AMD EPYC)."]}